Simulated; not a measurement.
{"material": "Pnma Sb₂Se₃(100) on F-43m YPtSb(110)", "family": "junctions of semiconductors and insulators", "design": {"substrate": "YPtSb", "film": "Sb2Se3", "fit": 1}, "method": "One abrupt interface between two stoichiometric slabs in vacuum, at 0 K, with the film strained to the substrate. Each crystal was relaxed beforehand in r²SCAN+rVV10 in VASP. The learned potential PET-MAD ranked its faces and endings, and with D3 chose the arrangement, and but for a ferromagnet set the film's thinning and inner displacements and each slab's far face, which DFT holds as they are. r²SCAN+rVV10 in our DFT code (PAW, 480 eV, dipole correction) relaxed up to 6 Å on each side of the interface, and the same atoms of each slab alone, for up to three pairs of endings. The values are those of the pair with the highest work of separation less what its two cuts cost in the potential. Band edges are those of the unstrained bulk crystals in HSE06, plus any spin–orbit shift from r²SCAN in VASP, lined up by the atoms' potentials in each slab's middle, and followed to the interface along any field there.", "check_against_measurements": {"summary": "The valence offsets were compared with published measurements on 103 pairs, whatever face was measured, and the conduction offsets on 40, many of them derived from measured gaps. They were 0.91 and 0.93 eV off (root mean square). Half of the valence offsets were within 0.38 eV, but 19 missed by over 1 eV, and the worst by 3.9 eV. Sorted afterwards, those with a face that is said to be made neutral by a partly filled plane, or with a warning of a field, did no better than predicting no change, and those with a gap of over 6 eV were about 1.2 eV off. The work and the dipole are unchecked. About a fifth of the library was added after this comparison: most of its magnets, ordered alloys and semimetals, every crystal of over 24 atoms, and those with Pr, Nd or a noble gas.", "properties": {"valence offset": {"bar": "missed, with a mean error in a change of 0.92 eV, against a bar of 0.35 and 1.76 for predicting no change", "least_change_taken_as_resolved": "0.95 eV"}, "conduction offset": {"bar": "missed, with a mean error in a change of 0.70 eV, against a bar of 0.35 and 1.42 for predicting no change", "least_change_taken_as_resolved": "0.95 eV"}}}, "known_limit": "Our DFT code often warns that a k-mesh, which is shifted off Γ, lacks the crystal's symmetry. For 107 bulk crystals with that warning, the HSE06 gaps were within 0.1 eV of VASP's. Its effect on the slabs is untested.", "warnings": ["Nothing tests whether the two crystals would react, or whether this interface could be grown. Other faces, endings or oxygen contents can give very different values."], "caution": "Some of these results are doubtful; see the notes after them.", "substrate": {"formula": "YPtSb", "space_group": "F-43m", "lattice_lengths_A": [6.566, 6.566, 6.566], "face": "(110)", "cells_in_the_ending": 1, "outer_planes_before_relaxing": "YPtSb, YPtSb at 2.3 Å", "hse06_gap_eV": 0.64, "spin_orbit_coupling_included": true, "bare_ionisation_energy_eV": 3.62, "bare_electron_affinity_eV": 2.98}, "film": {"formula": "Sb2Se3", "space_group": "Pnma", "lattice_lengths_A": [11.993, 3.991, 11.636], "face": "(100)", "cells_in_the_ending": 1, "outer_planes_before_relaxing": "Se, SbSe at 0.9 Å, SbSe at 2.0 Å, SbSe at 3.0 Å", "hse06_gap_eV": 1.34, "spin_orbit_coupling_included": true, "bare_ionisation_energy_eV": 5.49, "bare_electron_affinity_eV": 4.15}, "fit": "2 cells of Sb₂Se₃(100) on 3 of YPtSb(110), with [010] along [1-1-2], in 91.4 Å² and 170 atoms; the film is strained by +0.7% and −2.3% in the plane and +1.1% along its normal", "values": {"valence_offset_eV": -1.52, "conduction_offset_eV": -0.82, "work_of_separation_J_per_m2": 0.9, "shortest_distance_across_A": 2.57, "interface_dipole_eV": 0.35, "alignment": "a broken gap (type III), with the lower conduction edge in Sb₂Se₃ and the higher valence edge in YPtSb"}, "standard_errors": {"valence_offset_eV": 0.2, "conduction_offset_eV": 0.2}, "definitions": {"valence_offset_eV": "The film's valence edge less the substrate's.", "conduction_offset_eV": "The film's conduction edge less the substrate's.", "work_of_separation_J_per_m2": "The energy to part the interface into two relaxed slabs, with the film still strained.", "shortest_distance_across_A": "The shortest distance between an atom of the substrate and one of the film.", "interface_dipole_eV": "How far joining raises the film's levels against the substrate's, from where a common vacuum level puts them.", "standard_errors": "Rough allowances for tied endings, a field in a slab or charge in r²SCAN's bands. They aren't statistical, and leave out the method's own error."}, "search": ["the learned potential PET-MAD, with D3's dispersion, relaxed 32 placings, and has a work of separation of 0.97 J/m² for this one", "YPtSb ends, before relaxing and in one cell of its face, in YPtSb, YPtSb at 2.3 Å", "Sb₂Se₃ ends, before relaxing and in one cell of its face, in Se, SbSe at 0.9 Å, SbSe at 2.0 Å, SbSe at 3.0 Å"], "other_endings": [], "bonding": "shortest distance across 2.57 Å (Se–Pt, the film's atom first); contacts within 1.17 times their covalent radii and 0.7 Å of both atoms' shortest: Se–Pt 1.1 per nm² at 2.57 Å, Sb–Pt 1.1 per nm² at 2.62 Å, Se–Sb 1.1 per nm² at 2.76 Å, Se–Y 4.4 per nm² at 2.83–2.94 Å, Sb–Sb 1.1 per nm² at 2.99 Å", "structure": {"cell_A": [[4.643, 6.566, 0.0], [-9.285, 6.566, 0.0], [0.0, 0.0, 60.48]], "symbols": "Y Pt Sb Y Pt Sb Y Pt Sb Y Pt Sb Y Pt Sb Y Pt Sb Y Pt Sb Y Pt Sb Y Pt Sb Y Pt Sb Y Pt Sb Y Pt Sb Y Pt Sb Y Pt Sb Y Pt Sb Y Pt Sb Y Pt Sb Y Pt Sb Y Pt Sb Y Pt Sb Y Pt Sb Y Pt Sb Y Pt Sb Y Pt Sb Y Pt Sb Y Pt Sb Y Pt Sb Y Pt Sb Y Pt Sb Y Pt Sb Se Sb Se Se Sb Sb Se Se Sb Se Se Sb Se Se Sb Sb Se Se Sb Se Se Sb Se Se Sb Sb Se Se Sb Se Se Sb Se Se Sb Sb Se Se Sb Se Se Sb Se Se Sb Sb Se Se Sb Se Se Sb Se Se Sb Sb Se Se Sb Se Se Sb Se Se Sb Sb Se Se Sb Se Se Sb Se Se Sb Sb Se Se Sb Se", "substrate_atoms": 90, "positions_from_the_learned_potential_A": [[-2.32, 9.84, 7.02], [-4.64, 11.52, 7.21], [-2.32, 6.56, 6.92], [-4.64, 6.59, 9.34], [-2.32, 8.24, 9.32], [-4.64, 9.83, 9.35], [-2.32, 9.85, 11.66], [-4.64, 11.49, 11.66], [-2.32, 6.57, 11.66], [-4.64, 13.13, 13.98], [-2.32, 8.21, 13.98], [-4.64, 9.85, 13.98], [-2.32, 9.85, 16.3], [-4.64, 11.49, 16.3], [-2.32, 6.57, 16.3], [-4.64, 6.57, 18.62], [-2.32, 8.21, 18.62], [-4.64, 9.85, 18.62], [-2.32, 9.85, 20.94], [-4.64, 11.49, 20.94], [-6.96, 6.57, 20.94], [-4.64, 6.57, 23.26], [-2.32, 8.21, 23.26], [-4.64, 9.85, 23.26], [-2.26, 9.87, 25.55], [-4.62, 11.48, 25.62], [-2.35, 6.55, 25.61], [-4.7, 6.39, 28.15], [-2.38, 8.26, 27.71], [-4.68, 9.61, 27.66], [-6.96, 9.84, 7.02], [0.0, 4.96, 7.21], [-6.96, 6.56, 6.92], [0.0, 0.02, 9.34], [-6.97, 8.24, 9.32], [-0.0, 3.27, 9.35], [2.32, 3.28, 11.66], [0.0, 4.92, 11.66], [-6.96, 6.57, 11.66], [-0.0, 6.57, 13.98], [-6.96, 8.21, 13.98], [0.0, 3.28, 13.98], [-6.96, 9.85, 16.3], [-0.0, 4.92, 16.3], [-6.96, 6.57, 16.3], [0.0, 0.0, 18.62], [-6.96, 8.21, 18.62], [0.0, 3.28, 18.62], [2.32, 3.28, 20.94], [-0.0, 4.92, 20.94], [2.32, 6.57, 20.94], [0.0, 0.0, 23.26], [-6.96, 8.21, 23.26], [-0.0, 3.28, 23.26], [2.28, 3.34, 25.5], [-0.03, 5.04, 25.66], [-6.94, 6.55, 25.55], [-4.61, 13.05, 27.95], [-6.93, 8.13, 27.7], [-0.01, 3.26, 27.79], [-2.32, 3.27, 7.02], [-4.64, 4.96, 7.21], [2.32, 6.56, 6.92], [0.0, 6.59, 9.34], [-2.32, 1.68, 9.32], [-0.0, 9.83, 9.35], [-2.32, 3.28, 11.66], [-4.64, 4.92, 11.66], [2.32, 6.57, 11.66], [-4.64, 6.57, 13.98], [2.32, 8.21, 13.98], [-0.0, 9.85, 13.98], [-2.32, 3.28, 16.3], [-4.64, 4.92, 16.3], [2.32, 6.57, 16.3], [-0.0, 6.57, 18.62], [-2.32, 1.64, 18.62], [-0.0, 9.85, 18.62], [-2.32, 3.28, 20.94], [-4.64, 4.92, 20.94], [-2.32, 6.57, 20.94], [-0.0, 6.57, 23.26], [2.32, 8.21, 23.26], [-4.64, 3.28, 23.26], [-2.33, 3.3, 25.57], [-4.62, 4.97, 25.62], [2.32, 6.6, 25.61], [-0.03, 6.62, 28.07], [2.37, 8.13, 27.91], [0.05, 9.79, 27.89], [-1.87, 6.07, 53.56], [-2.07, 8.67, 52.68], [1.76, 5.97, 52.71], [-4.9, 8.22, 51.5], [-0.4, 5.04, 51.45], [-5.49, 11.08, 50.54], [-1.26, 8.1, 50.3], [1.45, 3.72, 49.42], [-3.97, 7.53, 49.18], [-4.27, 10.23, 48.35], [-0.8, 5.31, 47.37], [1.81, 5.93, 46.58], [-1.99, 8.61, 46.37], [2.22, 3.17, 45.45], [-2.07, 6.21, 45.18], [-4.06, 10.09, 44.47], [0.95, 6.55, 44.2], [-4.13, 7.67, 43.28], [1.35, 3.79, 43.08], [-5.33, 11.0, 42.28], [-1.84, 6.06, 41.3], [-2.13, 8.71, 40.52], [1.67, 6.04, 40.31], [-4.86, 8.2, 39.39], [-0.57, 5.16, 39.11], [-5.54, 11.12, 38.41], [-1.27, 8.1, 38.14], [1.49, 3.7, 37.22], [-3.98, 7.57, 37.01], [-4.27, 10.23, 36.22], [-0.67, 5.09, 35.06], [2.95, 5.08, 34.66], [-2.05, 8.57, 34.09], [-6.84, 9.67, 33.15], [-2.05, 6.08, 33.04], [-3.99, 10.29, 31.96], [0.18, 6.68, 30.94], [-3.77, 7.22, 30.69], [1.0, 3.77, 30.56], [-5.46, 11.08, 29.8], [0.45, 9.36, 53.56], [-4.39, 5.39, 52.68], [-0.56, 2.69, 52.71], [-2.58, 11.5, 51.5], [1.92, 8.32, 51.45], [-7.81, 7.8, 50.54], [-3.58, 4.81, 50.3], [3.78, 7.0, 49.42], [-1.65, 10.81, 49.18], [-6.59, 6.94, 48.35], [1.52, 8.59, 47.37], [-0.51, 2.65, 46.58], [-4.31, 5.33, 46.37], [4.54, 6.46, 45.45], [0.25, 9.49, 45.18], [-6.38, 6.81, 44.47], [-1.38, 3.27, 44.2], [-1.81, 10.96, 43.28], [3.67, 7.07, 43.08], [-7.65, 7.71, 42.28], [0.48, 9.35, 41.3], [-4.45, 5.43, 40.52], [-0.65, 2.76, 40.31], [-2.54, 11.48, 39.39], [1.75, 8.44, 39.11], [-7.86, 7.84, 38.41], [-3.59, 4.82, 38.14], [3.81, 6.98, 37.22], [-1.66, 10.86, 37.01], [-6.59, 6.94, 36.22], [1.62, 8.25, 34.85], [-0.61, 2.6, 34.25], [-4.38, 5.21, 34.12], [-4.34, 12.59, 33.2], [0.19, 9.34, 32.94], [-5.93, 6.6, 32.05], [-1.49, 3.3, 31.74], [-1.7, 10.97, 30.71], [2.66, 7.44, 30.42], [-7.65, 7.7, 30.09]], "relaxed_positions_A": [[-2.32, 9.84, 7.02], [-4.64, 11.52, 7.21], [-2.32, 6.56, 6.92], [-4.64, 6.59, 9.34], [-2.32, 8.24, 9.32], [-4.64, 9.83, 9.35], [-2.32, 9.85, 11.66], [-4.64, 11.49, 11.66], [-2.32, 6.57, 11.66], [-4.64, 13.13, 13.98], [-2.32, 8.21, 13.98], [-4.64, 9.85, 13.98], [-2.32, 9.85, 16.3], [-4.64, 11.49, 16.3], [-2.32, 6.57, 16.3], [-4.64, 6.57, 18.62], [-2.32, 8.21, 18.62], [-4.64, 9.85, 18.62], [-2.32, 9.85, 20.94], [-4.64, 11.49, 20.94], [-6.96, 6.57, 20.94], [-4.64, 6.57, 23.26], [-2.32, 8.21, 23.26], [-4.64, 9.85, 23.26], [-2.26, 9.87, 25.57], [-4.62, 11.48, 25.61], [-2.35, 6.54, 25.62], [-4.69, 6.38, 28.12], [-2.35, 8.25, 27.71], [-4.67, 9.63, 27.72], [-6.96, 9.84, 7.02], [0.0, 4.96, 7.21], [-6.96, 6.56, 6.92], [0.0, 0.02, 9.34], [-6.97, 8.24, 9.32], [-0.0, 3.27, 9.35], [2.32, 3.28, 11.66], [0.0, 4.92, 11.66], [-6.96, 6.57, 11.66], [0.0, 6.57, 13.98], [-6.96, 8.21, 13.98], [0.0, 3.28, 13.98], [-6.96, 9.85, 16.3], [0.0, 4.92, 16.3], [-6.96, 6.57, 16.3], [0.0, 0.0, 18.62], [-6.96, 8.21, 18.62], [0.0, 3.28, 18.62], [2.32, 3.28, 20.94], [0.0, 4.92, 20.94], [2.32, 6.57, 20.94], [0.0, 0.0, 23.26], [-6.96, 8.21, 23.26], [0.0, 3.28, 23.26], [2.31, 3.33, 25.52], [-0.03, 4.98, 25.6], [-6.94, 6.55, 25.55], [-4.56, 13.06, 27.96], [-6.89, 8.13, 27.68], [0.02, 3.23, 27.78], [-2.32, 3.27, 7.02], [-4.64, 4.96, 7.21], [2.32, 6.56, 6.92], [0.0, 6.59, 9.34], [-2.32, 1.68, 9.32], [-0.0, 9.83, 9.35], [-2.32, 3.28, 11.66], [-4.64, 4.92, 11.66], [2.32, 6.57, 11.66], [-4.64, 6.57, 13.98], [2.32, 8.21, 13.98], [0.0, 9.85, 13.98], [-2.32, 3.28, 16.3], [-4.64, 4.92, 16.3], [2.32, 6.57, 16.3], [0.0, 6.57, 18.62], [-2.32, 1.64, 18.62], [0.0, 9.85, 18.62], [-2.32, 3.28, 20.94], [-4.64, 4.92, 20.94], [-2.32, 6.57, 20.94], [0.0, 6.57, 23.26], [2.32, 8.21, 23.26], [-4.64, 3.28, 23.26], [-2.34, 3.27, 25.6], [-4.62, 4.95, 25.59], [2.33, 6.59, 25.61], [0.0, 6.63, 27.99], [2.41, 8.11, 27.94], [0.06, 9.81, 27.94], [-1.82, 6.0, 53.59], [-2.02, 8.59, 52.7], [1.81, 5.89, 52.73], [-4.86, 8.14, 51.52], [-0.36, 4.96, 51.48], [-5.45, 11.01, 50.57], [-1.21, 8.02, 50.33], [1.5, 3.64, 49.44], [-3.93, 7.45, 49.2], [-4.23, 10.15, 48.37], [-0.75, 5.23, 47.4], [1.85, 5.85, 46.61], [-1.94, 8.54, 46.4], [2.26, 3.1, 45.48], [-2.02, 6.13, 45.2], [-4.02, 10.02, 44.5], [0.99, 6.47, 44.23], [-4.08, 7.6, 43.31], [1.39, 3.71, 43.1], [-5.28, 10.92, 42.31], [-1.8, 5.99, 41.33], [-2.09, 8.63, 40.55], [1.72, 5.96, 40.34], [-4.81, 8.12, 39.41], [-0.52, 5.08, 39.13], [-5.49, 11.04, 38.44], [-1.22, 8.02, 38.17], [1.54, 3.62, 37.25], [-3.94, 7.49, 37.04], [-4.23, 10.15, 36.25], [-0.74, 5.08, 35.14], [2.84, 5.19, 34.62], [-2.09, 8.57, 34.15], [-6.93, 9.76, 33.18], [-2.08, 6.04, 33.06], [-4.02, 10.3, 32.03], [0.03, 6.65, 30.81], [-3.76, 7.21, 30.69], [0.95, 3.82, 30.56], [-5.5, 11.14, 29.88], [0.5, 9.28, 53.59], [-4.35, 5.31, 52.7], [-0.51, 2.61, 52.73], [-2.53, 11.42, 51.52], [1.96, 8.24, 51.48], [-7.77, 7.72, 50.57], [-3.53, 4.74, 50.33], [3.82, 6.93, 49.44], [-1.61, 10.73, 49.2], [-6.55, 6.87, 48.37], [1.57, 8.51, 47.4], [-0.47, 2.57, 46.61], [-4.27, 5.25, 46.4], [4.58, 6.38, 45.48], [0.3, 9.41, 45.2], [-6.34, 6.73, 44.5], [-1.33, 3.19, 44.23], [-1.76, 10.88, 43.31], [3.71, 7.0, 43.1], [-7.6, 7.63, 42.31], [0.53, 9.27, 41.33], [-4.41, 5.35, 40.55], [-0.6, 2.68, 40.34], [-2.49, 11.4, 39.41], [1.8, 8.37, 39.13], [-7.81, 7.76, 38.44], [-3.54, 4.74, 38.17], [3.86, 6.9, 37.25], [-1.62, 10.78, 37.04], [-6.55, 6.87, 36.25], [1.59, 8.2, 34.84], [-0.65, 2.64, 34.2], [-4.42, 5.14, 34.14], [-4.32, 12.57, 33.3], [0.13, 9.33, 32.94], [-5.96, 6.66, 32.0], [-1.53, 3.33, 31.76], [-1.75, 10.97, 30.76], [2.58, 7.32, 30.43], [-7.63, 7.74, 30.11]], "largest_force_eV_per_A": 0.017}, "notes_on_the_results": {"warnings": ["In r²SCAN's narrower gaps the two crystals' bands overlap, so charge that passes between them may make the offsets too small.", "The interface has rearranged, moving an atom of Se in Sb₂Se₃ by 1.6 Å. The work includes that, and another search could end elsewhere."]}, "run_times": ["structure search with the learned potential PET-MAD and D3 (170 atoms): 267 s on 16 vCPUs (AMD EPYC).", "r²SCAN+rVV10 potentials and edges of a bulk crystal in our DFT code, 2 runs (3 to 20 atoms): 6 to 27 s each on 16 vCPUs (AMD EPYC).", "HSE06 band edges of a bulk crystal in our DFT code, 2 runs (3 to 20 atoms): 9 to 43 s each on 16 vCPUs (AMD EPYC).", "r²SCAN+rVV10 relaxation of a slab in our DFT code, 3 runs (80 to 170 atoms): 102 to 1,122 s each on 16 vCPUs (AMD EPYC).", "r²SCAN+rVV10 single point of a slab in our DFT code, 3 runs (80 to 170 atoms): 50 to 434 s each on 16 vCPUs (AMD EPYC)."]}